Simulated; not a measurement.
{"series": "Pairs of Be on a site of Al with a defect on a site of Al in wurtzite AlN, at the charge -2", "what_changes": "the partner", "about": "These values are gathered from the members' own records, and the series may have further members that aren't given here. A pair of members is compared in the methods that have both. The methods disagree on it if two put it in opposite orders, each by more than any stated margin, and it's otherwise too close to tell if one is within that margin. Signs are counted likewise. A percentage is null where the mean size is within the margin. Agreement between methods doesn't show that they're right.", "quantities": [{"quantity": "the relaxation volume with the Fermi level tied to the valence band's edge, in Å³", "methods_and_checks": ["Plane-wave PAW DFT, from supercells' stresses, with each method on its own lattice. Against measurements, and as a share of their mean size, HSE06 missed the volumes of 12 dopants in Si, Ge, GaAs and diamond by 20% on average, the pressure shifts of 16 levels in Si, Ge, GaAs and InP by 19%, and the traceless dipoles of 6 defects in Si and diamond by 26%, with every clear sign right. Most of those levels' shifts are largely the band's own. No other host was checked, and so no oxide or nitride."], "members": [{"member": "Be on a site of Al", "note": "In the search this pair lay above its separated parts at every Fermi level, so it isn't bound, and would last only while they can't move.", "HSE06": -7.3, "DD-r²SCAN": -6.9, "r²SCAN": -7.3}, {"member": "Ca on a site of Al", "note": "In the search this pair lay above its separated parts at every Fermi level, so it isn't bound, and would last only while they can't move.", "HSE06": 8.9, "DD-r²SCAN": 9.0, "r²SCAN": 8.7}, {"member": "Ge on a site of Al", "note": "In the search this pair lay above its separated parts at every Fermi level, so it isn't bound, and would last only while they can't move.", "HSE06": 5.4, "DD-r²SCAN": 5.5, "r²SCAN": 5.6}, {"member": "Li on a site of Al", "note": "In the search this pair lay above its separated parts at every Fermi level, so it isn't bound, and would last only while they can't move.", "HSE06": 0.3, "DD-r²SCAN": 0.4, "r²SCAN": 0.0}, {"member": "Mg on a site of Al", "note": "In the search this pair lay above its separated parts at every Fermi level, so it isn't bound, and would last only while they can't move.", "HSE06": 1.6, "DD-r²SCAN": 1.7, "r²SCAN": 1.4}, {"member": "Zn on a site of Al", "note": "In the search this pair lay above its separated parts at every Fermi level, so it isn't bound, and would last only while they can't move.", "HSE06": 0.7, "DD-r²SCAN": 0.8, "r²SCAN": 0.4}, {"member": "a vacancy of Al", "note": "In the search this pair lay above its separated parts at every Fermi level, so it isn't bound, and would last only while they can't move.", "HSE06": 1.2, "DD-r²SCAN": 1.3, "r²SCAN": 0.6}], "agreement": {"margin": 0.7, "all methods": {"on_each_member's_sign": {"agree": 4, "disagree": 0, "too_close_to_tell": 3}, "on_each_pair's_order": {"agree": 17, "disagree": 0, "too_close_to_tell": 4}}, "DD-r²SCAN against HSE06": {"on_each_member's_sign": {"agree": 5, "disagree": 0, "too_close_to_tell": 2}, "on_each_pair's_order": {"agree": 18, "disagree": 0, "too_close_to_tell": 3}, "mean_difference": 0.143, "mean_absolute_difference_as_percent_of_the_mean_size": 3.9, "mean_absolute_difference_in_changes_between_members_as_percent_of_their_mean_size": 1.5}, "r²SCAN against HSE06": {"on_each_member's_sign": {"agree": 4, "disagree": 0, "too_close_to_tell": 3}, "on_each_pair's_order": {"agree": 17, "disagree": 0, "too_close_to_tell": 4}, "mean_difference": -0.2, "mean_absolute_difference_as_percent_of_the_mean_size": 7.1, "mean_absolute_difference_in_changes_between_members_as_percent_of_their_mean_size": 5.2}}}]}